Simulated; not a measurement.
{"material": "Pmc2₁ ScAlN₂(010) [wurtzite (10-10)] on Pbca HfO₂(001)", "family": "junctions of semiconductors and insulators", "design": {"substrate": "HfO2 Pbca", "film": "ScAlN2", "fit": 1}, "method": "One abrupt interface between two stoichiometric slabs in vacuum, at 0 K, with the film strained to the substrate. Indices are on the axes of each space group's standard setting. Each crystal was relaxed beforehand in r²SCAN+rVV10 in VASP. The learned potential PET-MAD ranked its faces and endings, and with D3 chose the arrangement, and but for magnetic metals and some other magnets set the film's thinning and inner displacements and each slab's far face, which DFT holds as they are. r²SCAN+rVV10 in our DFT code (PAW, 480 eV, dipole correction) relaxed up to 6 Å on each side of the interface, and the same atoms of each slab alone, for up to three pairs of endings. The values are those of the pair with the highest work of separation less the cost of its two cuts, which is the potential's less what the bare slabs gain in DFT. Band edges are those of the unstrained bulk crystals in HSE06, plus any spin–orbit shift from r²SCAN in VASP, lined up by the atoms' potentials in each slab's middle, and followed to the interface along any field there.", "check_against_measurements": {"summary": "The valence offsets were compared with published measurements on 103 pairs, whatever face was measured, and the conduction offsets on 40, many of them derived from measured gaps. They were 0.91 and 0.93 eV off (root mean square). Half of the valence offsets were within 0.38 eV, but 19 missed by over 1 eV, and the worst by 3.9 eV. Sorted afterwards, those with a face that is said to be made neutral by a partly filled plane, or with a warning of a field, did no better than predicting no change, and those with a gap of over 6 eV were about 1.2 eV off. The work and the dipole are unchecked. About a fifth of the library was added after this comparison: most of its magnets, ordered alloys and semimetals, every crystal of over 24 atoms, and those with Pr, Nd or a noble gas.", "properties": {"valence offset": {"bar": "missed, with a mean error in a change of 0.92 eV, against a bar of 0.35 and 1.76 for predicting no change", "least_change_taken_as_resolved": "0.95 eV"}, "conduction offset": {"bar": "missed, with a mean error in a change of 0.70 eV, against a bar of 0.35 and 1.42 for predicting no change", "least_change_taken_as_resolved": "0.95 eV"}}}, "warnings": ["Under this face, ScAlN₂'s ordered cell has planes with unlike shares of Sc and Al, where a random alloy's are alike. So its bare levels and the values belong to this ordering and ending, and needn't be the alloy's.", "ScAlN₂ is a small ordered cell, which stands for a crystal whose mixed atoms are usually disordered. Its gap and band edges may differ from a random one's by a few tenths of an eV.", "Nothing tests how far the two crystals would react in time, or whether this interface could be grown. Other faces, endings or oxygen contents can give very different values."], "caution": "Some of these results are doubtful; see the notes after them.", "substrate": {"formula": "HfO2", "space_group": "Pbca", "lattice_lengths_A": [5.037, 9.968, 5.214], "face": "(001)", "cells_in_the_ending": 1, "outer_planes_before_relaxing": "O₂, O₂ at 0.6 Å, Hf₂ at 1.1 Å, Hf₂ at 1.4 Å (the cut goes through a plane of O₄, and leaves it partly filled, with O₂)", "on_the_relaxed_bare_face": "each element's outermost atom lies at a depth of 0.0 Å for O and 1.0 Å for Hf", "hse06_gap_eV": 6.01, "r2scan_rvv10_gap_without_spin_orbit_coupling_eV": 4.88, "spin_orbit_coupling_included": true, "bare_ionisation_energy_eV": 9.21, "bare_electron_affinity_eV": 3.2}, "film": {"formula": "ScAlN2", "space_group": "Pmc2_1", "lattice_lengths_A": [3.322, 5.916, 4.934], "face": "(010)", "cells_in_the_ending": 1, "outer_planes_before_relaxing": "ScN, AlN at 1.0 Å, AlN at 2.8 Å", "on_the_relaxed_bare_face": "each element's outermost atom lies at a depth of 0.0 Å for Sc, 0.0 Å for N and 0.9 Å for Al", "note": "The lattice lengths are the unstrained crystal's, and the bare levels the strained film's.", "hse06_gap_eV": 4.21, "r2scan_rvv10_gap_without_spin_orbit_coupling_eV": 3.37, "spin_orbit_coupling_included": false, "bare_ionisation_energy_eV": 4.5, "bare_electron_affinity_eV": 0.29}, "fit": "3 cells of ScAlN₂(010) on 1 of HfO₂(001), with [001] along [100], in 50.2 Å² and 180 atoms; the film is strained by +2.1% and +0.0% in the plane and −1.0% along its normal", "values": {"valence_offset_eV": 2.62, "conduction_offset_eV": 0.82, "work_of_separation_J_per_m2": 2.29, "shortest_distance_across_A": 2.01, "interface_dipole_eV": -2.09, "alignment": "staggered (type II), with the lower conduction edge in HfO₂ and the higher valence edge in ScAlN₂"}, "standard_errors": {}, "definitions": {"valence_offset_eV": "The film's valence edge less the substrate's.", "conduction_offset_eV": "The film's conduction edge less the substrate's.", "work_of_separation_J_per_m2": "The energy to part the interface into two relaxed slabs, with the film still strained.", "shortest_distance_across_A": "The shortest distance between an atom of the substrate and one of the film.", "interface_dipole_eV": "How far joining raises the film's levels against the substrate's, from where a common vacuum level puts them."}, "search": ["the learned potential PET-MAD, with D3's dispersion, relaxed 32 placings, and has a work of separation of 2.31 J/m² for this one", "HfO₂ ends, before relaxing and in one cell of its face, in O₂, O₂ at 0.6 Å, Hf₂ at 1.1 Å, Hf₂ at 1.4 Å (the cut goes through a plane of O₄, and leaves it partly filled, with O₂)", "ScAlN₂ ends, before relaxing and in one cell of its face, in ScN, AlN at 1.0 Å, AlN at 2.8 Å", "ScAlN₂'s indices are on its ordered cell's axes, and its (010) is the (10-10) face of its parent wurtzite"], "other_endings": [], "bonding": "shortest distance across 2.01 Å (Sc–O, the film's atom first); contacts within 1.17 times their covalent radii and 0.7 Å of both atoms' shortest: Sc–O 10.0 per nm² at 2.01–2.32 Å, N–Hf 4.0 per nm² at 2.15–2.25 Å", "structure": {"cell_A": [[5.037, 0.0, 0.0], [0.0, 9.968, 0.0], [0.0, 0.0, 53.76]], "symbols": "O O O O Hf Hf Hf Hf O O O O O O O O Hf Hf Hf Hf O O O O O O O O Hf Hf Hf Hf O O O O O O O O Hf Hf Hf Hf O O O O O O O O Hf Hf Hf Hf O O O O O O O O Hf Hf Hf Hf O O O O O O O O Hf Hf Hf Hf O O O O Sc N Al N N Al N Sc Sc N Al N N Al N Sc Sc N Al N N Al N Sc Sc N Al N N Al N Sc Sc N Al N N Al N Sc Sc N Al N N Al N Sc Sc N Al N N Al N Sc Sc N Al N N Al N Sc Sc N Al N N Al N Sc Sc N Al N N Al N Sc Sc N Al N N Al N Sc Sc N Al N N Al N Sc", "substrate_atoms": 84, "positions_from_the_learned_potential_A": [[2.62, 4.96, 6.6], [4.93, 9.94, 6.6], [2.21, 7.79, 6.86], [0.31, 2.81, 6.86], [3.79, 3.78, 7.62], [3.77, 8.76, 7.62], [1.55, 6.2, 7.8], [0.97, 1.21, 7.8], [2.9, 2.09, 8.21], [4.66, 7.07, 8.2], [2.6, 4.78, 9.1], [4.96, 9.77, 9.1], [0.09, 4.8, 8.92], [2.43, 9.78, 8.92], [0.43, 2.19, 9.56], [2.1, 7.17, 9.56], [3.87, 6.12, 10.07], [3.69, 1.14, 10.07], [1.3, 3.84, 10.46], [1.22, 8.82, 10.46], [4.45, 7.86, 10.95], [3.11, 2.87, 10.95], [0.05, 5.19, 11.5], [2.47, 0.21, 11.5], [2.57, 5.25, 11.67], [4.99, 0.27, 11.67], [1.86, 7.89, 12.25], [0.66, 2.9, 12.25], [3.81, 3.84, 12.71], [3.75, 8.82, 12.71], [1.23, 6.13, 13.08], [1.29, 1.15, 13.08], [3.18, 2.08, 13.54], [4.37, 7.07, 13.54], [2.51, 4.75, 14.14], [0.01, 9.73, 14.14], [5.02, 4.75, 14.26], [2.53, 9.73, 14.26], [0.66, 2.08, 14.86], [1.86, 7.07, 14.86], [3.75, 6.13, 15.32], [3.81, 1.15, 15.32], [1.29, 3.84, 15.69], [1.23, 8.82, 15.69], [4.37, 7.89, 16.15], [3.18, 2.9, 16.15], [0.01, 5.22, 16.75], [2.51, 0.23, 16.75], [2.53, 5.22, 16.87], [5.02, 0.23, 16.87], [1.86, 7.89, 17.47], [0.66, 2.9, 17.47], [3.81, 3.84, 17.93], [3.75, 8.82, 17.93], [1.23, 6.13, 18.29], [1.29, 1.15, 18.29], [3.18, 2.08, 18.76], [4.37, 7.07, 18.76], [2.47, 4.73, 19.37], [0.05, 9.72, 19.34], [5.0, 4.77, 19.53], [2.56, 9.76, 19.53], [0.61, 2.13, 20.08], [1.9, 7.09, 20.08], [3.72, 6.1, 20.55], [3.83, 1.16, 20.55], [1.22, 3.87, 20.95], [1.27, 8.86, 20.89], [4.49, 7.83, 21.3], [3.04, 2.85, 21.36], [5.02, 5.2, 22.11], [2.5, 0.25, 22.12], [2.46, 5.22, 22.02], [0.06, 0.21, 21.94], [1.92, 7.9, 22.83], [0.53, 2.85, 22.85], [3.69, 3.79, 23.03], [3.85, 8.77, 22.97], [1.3, 6.25, 23.74], [1.25, 1.15, 23.7], [2.96, 2.31, 24.21], [4.49, 7.19, 24.0], [3.04, 5.07, 24.45], [4.5, 0.14, 24.25], [0.95, 0.29, 47.16], [3.96, 0.28, 47.15], [3.49, 1.95, 46.34], [1.57, 1.95, 46.19], [4.08, 1.95, 44.53], [0.91, 1.95, 44.41], [1.35, 0.29, 43.52], [3.51, 0.29, 43.48], [0.99, 0.28, 41.42], [3.86, 0.29, 41.38], [3.43, 1.94, 40.47], [1.55, 1.94, 40.35], [4.07, 1.94, 38.71], [0.91, 1.94, 38.59], [1.35, 0.28, 37.67], [3.51, 0.28, 37.63], [0.99, 0.28, 35.57], [3.86, 0.29, 35.53], [3.43, 1.94, 34.61], [1.55, 1.94, 34.49], [4.07, 1.94, 32.85], [0.91, 1.94, 32.73], [1.35, 0.28, 31.82], [3.51, 0.28, 31.78], [1.0, 0.24, 29.7], [3.87, 0.25, 29.69], [3.43, 1.94, 28.83], [1.55, 1.92, 28.71], [4.07, 1.96, 27.1], [0.89, 1.98, 26.94], [1.47, 0.39, 25.84], [3.56, 0.37, 26.01], [0.95, 3.61, 47.16], [3.96, 3.61, 47.15], [3.49, 5.27, 46.34], [1.57, 5.27, 46.19], [4.08, 5.27, 44.53], [0.91, 5.27, 44.41], [1.35, 3.61, 43.52], [3.51, 3.61, 43.48], [0.99, 3.6, 41.42], [3.86, 3.61, 41.38], [3.43, 5.26, 40.47], [1.55, 5.27, 40.35], [4.07, 5.26, 38.71], [0.91, 5.26, 38.59], [1.35, 3.61, 37.67], [3.51, 3.6, 37.63], [0.99, 3.6, 35.57], [3.86, 3.61, 35.53], [3.43, 5.26, 34.61], [1.55, 5.27, 34.49], [4.07, 5.26, 32.85], [0.91, 5.26, 32.73], [1.35, 3.61, 31.82], [3.51, 3.6, 31.78], [0.98, 3.61, 29.73], [3.86, 3.62, 29.72], [3.43, 5.3, 28.82], [1.55, 5.31, 28.71], [4.07, 5.29, 27.1], [0.89, 5.24, 26.95], [1.25, 3.61, 26.16], [3.27, 3.61, 26.04], [0.95, 6.93, 47.16], [3.96, 6.93, 47.15], [3.49, 8.59, 46.34], [1.57, 8.59, 46.19], [4.08, 8.59, 44.53], [0.91, 8.59, 44.41], [1.35, 6.93, 43.52], [3.51, 6.93, 43.48], [0.99, 6.93, 41.42], [3.86, 6.93, 41.38], [3.43, 8.59, 40.47], [1.55, 8.59, 40.35], [4.07, 8.59, 38.71], [0.91, 8.59, 38.59], [1.35, 6.93, 37.67], [3.51, 6.93, 37.63], [0.99, 6.93, 35.57], [3.86, 6.93, 35.53], [3.43, 8.59, 34.61], [1.55, 8.59, 34.49], [4.07, 8.59, 32.85], [0.91, 8.59, 32.73], [1.35, 6.93, 31.82], [3.51, 6.93, 31.78], [0.99, 6.98, 29.7], [3.87, 6.97, 29.7], [3.46, 8.58, 28.7], [1.58, 8.6, 28.52], [4.12, 8.56, 26.94], [0.97, 8.6, 26.72], [1.42, 6.85, 25.83], [3.61, 6.81, 25.88]], "relaxed_positions_A": [[2.62, 4.96, 6.6], [4.93, 9.94, 6.6], [2.21, 7.79, 6.86], [0.31, 2.81, 6.86], [3.79, 3.78, 7.62], [3.77, 8.76, 7.62], [1.55, 6.2, 7.8], [0.97, 1.21, 7.8], [2.9, 2.09, 8.21], [4.66, 7.07, 8.2], [2.6, 4.78, 9.1], [4.96, 9.77, 9.1], [0.09, 4.8, 8.92], [2.43, 9.78, 8.92], [0.43, 2.19, 9.56], [2.1, 7.17, 9.56], [3.87, 6.12, 10.07], [3.69, 1.14, 10.07], [1.3, 3.84, 10.46], [1.22, 8.82, 10.46], [4.45, 7.86, 10.95], [3.11, 2.87, 10.95], [0.05, 5.19, 11.5], [2.47, 0.21, 11.5], [2.57, 5.25, 11.67], [4.99, 0.27, 11.67], [1.86, 7.89, 12.25], [0.66, 2.9, 12.25], [3.81, 3.84, 12.71], [3.75, 8.82, 12.71], [1.23, 6.13, 13.08], [1.29, 1.15, 13.08], [3.18, 2.08, 13.54], [4.37, 7.07, 13.54], [2.51, 4.75, 14.14], [0.01, 9.73, 14.14], [5.02, 4.75, 14.26], [2.53, 9.73, 14.26], [0.66, 2.08, 14.86], [1.86, 7.07, 14.86], [3.75, 6.13, 15.32], [3.81, 1.15, 15.32], [1.29, 3.84, 15.69], [1.23, 8.82, 15.69], [4.37, 7.89, 16.15], [3.18, 2.9, 16.15], [0.01, 5.22, 16.75], [2.51, 0.23, 16.75], [2.53, 5.22, 16.87], [5.02, 0.23, 16.87], [1.86, 7.89, 17.47], [0.66, 2.9, 17.47], [3.81, 3.84, 17.93], [3.75, 8.82, 17.93], [1.23, 6.13, 18.29], [1.29, 1.15, 18.29], [3.18, 2.08, 18.76], [4.37, 7.07, 18.76], [2.47, 4.72, 19.35], [0.05, 9.71, 19.33], [5.0, 4.76, 19.51], [2.57, 9.75, 19.52], [0.62, 2.11, 20.07], [1.89, 7.08, 20.08], [3.72, 6.09, 20.56], [3.83, 1.15, 20.56], [1.22, 3.87, 20.95], [1.28, 8.85, 20.89], [4.47, 7.84, 21.28], [3.05, 2.85, 21.35], [5.01, 5.2, 22.07], [2.51, 0.25, 22.11], [2.45, 5.21, 22.02], [0.06, 0.21, 21.94], [1.92, 7.9, 22.83], [0.53, 2.85, 22.82], [3.7, 3.79, 23.03], [3.85, 8.76, 22.97], [1.3, 6.26, 23.76], [1.25, 1.15, 23.7], [2.95, 2.3, 24.18], [4.5, 7.18, 23.98], [3.05, 5.07, 24.44], [4.5, 0.14, 24.24], [0.95, 0.3, 47.17], [3.96, 0.29, 47.15], [3.49, 1.96, 46.34], [1.57, 1.96, 46.19], [4.08, 1.96, 44.53], [0.92, 1.96, 44.41], [1.36, 0.3, 43.53], [3.52, 0.3, 43.49], [1.0, 0.29, 41.43], [3.87, 0.3, 41.39], [3.44, 1.95, 40.47], [1.56, 1.95, 40.35], [4.08, 1.95, 38.71], [0.92, 1.95, 38.59], [1.35, 0.29, 37.68], [3.51, 0.29, 37.64], [1.0, 0.29, 35.57], [3.87, 0.3, 35.53], [3.44, 1.95, 34.62], [1.56, 1.95, 34.5], [4.08, 1.95, 32.86], [0.92, 1.95, 32.74], [1.35, 0.29, 31.82], [3.51, 0.29, 31.78], [1.0, 0.26, 29.71], [3.88, 0.26, 29.68], [3.43, 1.95, 28.83], [1.55, 1.93, 28.7], [4.06, 1.97, 27.1], [0.88, 2.0, 26.95], [1.46, 0.41, 25.82], [3.56, 0.38, 26.01], [0.95, 3.62, 47.17], [3.96, 3.62, 47.15], [3.49, 5.28, 46.34], [1.57, 5.28, 46.19], [4.08, 5.28, 44.53], [0.92, 5.28, 44.41], [1.36, 3.62, 43.53], [3.52, 3.62, 43.49], [1.0, 3.62, 41.43], [3.87, 3.62, 41.39], [3.44, 5.27, 40.47], [1.56, 5.28, 40.35], [4.08, 5.28, 38.71], [0.92, 5.27, 38.59], [1.35, 3.62, 37.68], [3.51, 3.62, 37.64], [1.0, 3.62, 35.57], [3.87, 3.62, 35.53], [3.44, 5.27, 34.62], [1.56, 5.28, 34.5], [4.08, 5.28, 32.86], [0.92, 5.27, 32.74], [1.35, 3.62, 31.82], [3.51, 3.62, 31.78], [0.99, 3.62, 29.74], [3.87, 3.62, 29.71], [3.43, 5.31, 28.83], [1.55, 5.31, 28.71], [4.05, 5.3, 27.1], [0.88, 5.25, 26.96], [1.24, 3.63, 26.14], [3.28, 3.62, 26.04], [0.95, 6.94, 47.17], [3.96, 6.94, 47.15], [3.49, 8.6, 46.34], [1.57, 8.6, 46.19], [4.08, 8.6, 44.53], [0.92, 8.6, 44.41], [1.36, 6.94, 43.53], [3.52, 6.94, 43.49], [1.0, 6.94, 41.43], [3.87, 6.94, 41.39], [3.44, 8.6, 40.47], [1.56, 8.6, 40.35], [4.08, 8.6, 38.71], [0.92, 8.6, 38.59], [1.35, 6.94, 37.68], [3.51, 6.94, 37.64], [1.0, 6.94, 35.57], [3.87, 6.94, 35.53], [3.44, 8.6, 34.62], [1.56, 8.6, 34.5], [4.08, 8.6, 32.86], [0.92, 8.6, 32.74], [1.35, 6.94, 31.82], [3.51, 6.94, 31.78], [1.0, 6.99, 29.71], [3.88, 6.98, 29.69], [3.45, 8.59, 28.7], [1.57, 8.61, 28.52], [4.11, 8.57, 26.92], [0.96, 8.61, 26.73], [1.43, 6.86, 25.82], [3.61, 6.81, 25.88]], "largest_force_eV_per_A": 0.042}, "notes_on_the_results": {"warnings": ["HfO₂'s bare levels, and so the dipole, are those of its partly filled plane, and may be far from a real surface's. So may the line-up, where the crystals hardly bond."]}, "run_times": ["structure search with the learned potential PET-MAD and D3 (180 atoms): 260 s on 16 vCPUs (Intel Xeon).", "r²SCAN+rVV10 potentials and edges of a bulk crystal in our DFT code, 2 runs (8 to 24 atoms): 4 to 12 s each on 16 vCPUs (AMD EPYC, Intel Xeon).", "HSE06 band edges of a bulk crystal in our DFT code (24 atoms): 25 s on 60 vCPUs (AMD EPYC).", "HSE06 band edges of a bulk crystal in our DFT code (8 atoms): 5 s on 16 vCPUs (AMD EPYC).", "r²SCAN+rVV10 relaxation of a slab in our DFT code, 3 runs (84 to 180 atoms): 68 to 747 s each on 16 vCPUs (AMD EPYC, Intel Xeon).", "r²SCAN+rVV10 single point of a slab in our DFT code, 3 runs (84 to 180 atoms): 27 to 188 s each on 16 vCPUs (AMD EPYC)."]}